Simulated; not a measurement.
{"property": "how strain changes a point defect's energies", "host": "zinc-blende BAs", "formula": "BAs", "defect": "As on a site of B paired with an interstitial H", "symbol": "As_B–H_i", "method": "Plane-wave PAW DFT, in a supercell of 256 sites with one k-point away from Γ, Gaussian smearing of 0.01 eV and no symmetry, at 0 K and without vibrations, dispersion or spin–orbit coupling. Each charge starts from its own lowest site, structure and spin, which a search of many sites, rebonded shapes and random moves had found in r²SCAN and HSE06, without strain and with an older build. HSE06 relaxed the atoms to 0.005 eV/Å without strain, and to 0.01 at each strain of the series. DD-r²SCAN and r²SCAN each moved the atoms again, without strain. Each method has its own lattice and elastic constants, and its cutoff's middle is 510 eV in HSE06, 570 eV in DD-r²SCAN and 570 eV in r²SCAN. DD-r²SCAN is a dielectric-dependent global hybrid on r²SCAN, whose 10.7% of exact exchange is the inverse of r²SCAN's optical permittivity. G₀W₀ gives only the slope of the host's gap, on r²SCAN's orbitals and lattice and among 6×6×6 k-points. Each relaxed cell was searched for lower electronic states, with an open shell's net spin held. A strained one starts from the unstrained structure and magnetic order, so another form may come lower under strain. Dipoles come from the stress less the perfect supercell's, averaged over the defect's own symmetry. Charged formation energies have Kumagai and Oba's correction, with r²SCAN's static permittivity and its slope in the strain. Their dipoles take the band edge's own slope, in place of the program's estimated offset.", "known_error": "Against measurements, and as a share of their mean size, HSE06 missed the volumes of 12 dopants in Si, Ge, GaAs and diamond by 20% on average, the pressure shifts of 16 levels in Si, Ge, GaAs and InP by 19%, and the traceless dipoles of 6 defects in Si and diamond by 26%, with every clear sign right. Most of those levels' shifts are largely the band's own. No other host was checked, and so no oxide or nitride.", "definitions": "Strain and stress are positive in tension. The conventional cell's a lies along x and its b in the plane of x and y, and tensors are listed as xx, yy, zz, yz, xz and xy. The elastic dipole is minus the formation energy's slope in the strain, with the atoms' chemical potentials fixed. The relaxation volume is that energy's slope in the pressure, where 1 Å³ is 6.24 meV/GPa. It's the crystal's change of volume at a fixed number of sites. An atom's listed neighbours are only its nearest, and may leave out bonds that are over about a tenth longer. A charged defect's values depend on where its electrons go, and have the Fermi level tied to the valence band's top unless they name the conduction band. Where a strain splits either edge, dipoles and slopes take its mean, while the series takes the highest valence state and the lowest conduction one. Under biaxial strain the crystal is a film on the named plane with a free face, and under uniaxial stress a bar along the named direction with free sides, both by linear elasticity. Slopes are for the printed orientation under each equivalent plane or direction. The series takes at each sign the one that lowers the energy most, as if the defect could turn. Each charge is oriented and turned by itself, so the difference of two charges' printed slopes needn't be a level's.", "notes": [], "host_crystal": {"space_group": "F-43m", "a_b_c_Å": {"HSE06": [4.771, 4.771, 4.771], "DD-r²SCAN": [4.773, 4.773, 4.773], "r²SCAN": [4.784, 4.784, 4.784]}, "volume_per_atom_Å3": {"HSE06": 13.58, "DD-r²SCAN": 13.59, "r²SCAN": 13.69}, "bulk_modulus_GPa": {"HSE06": 146, "DD-r²SCAN": 145, "r²SCAN": 141}, "elastic_constants_in_HSE06_GPa": {"C11": 296, "C12": 70, "C44": 160}, "band_gap_eV": {"HSE06": 1.82, "DD-r²SCAN": 1.87, "r²SCAN": 1.38}, "gap_under_pressure_meV_per_GPa": {"HSE06": -6.6, "DD-r²SCAN": -6.5, "r²SCAN": -7.1, "G₀W₀": -5.5}, "dipole_to_add_per_unit_charge_for_the_conduction_band_in_HSE06_eV": [-1.0, -1.0, -1.0, 0.0, 0.0, 0.0]}, "states": [{"charge": 1, "net_spin_μB": 0, "structure_in_HSE06": {"point_group_within_0.04_Å": "3m", "in_words": "One H lies between the sites, with 1 As at 1.52 Å. One As has 3 As at 2.35 Å and 1 As at 2.58 Å, and lies on a site of B, which in the perfect crystal has 4 neighbours at a mean 2.07 Å. The host's other largest moves are As by 0.62 Å.", "nearest_atoms_Å": ["As -1.18 1.18 1.18", "H 1.18 -1.18 -1.18", "As 0.30 -0.30 -0.30", "As 0.06 2.59 2.59", "As -2.59 -0.06 2.59", "As -2.59 2.59 -0.06"]}, "Bader_charges_and_volumes_in_HSE06": "H -0.36 e and 3.8 Å³; As -0.08 e and 19.6 Å³; the perfect host's As -0.20 e and 18.5 Å³; the perfect host's B +0.20 e and 8.7 Å³", "elastic_dipole_eV": {"HSE06": [18.5, 18.5, 18.5, 1.5, -1.5, -1.5], "DD-r²SCAN": [18.7, 18.7, 18.7, 1.6, -1.6, -1.6], "r²SCAN": [18.4, 18.4, 18.4, 1.5, -1.5, -1.5]}, "relaxation_volume_Å3": {"HSE06": 20.4, "DD-r²SCAN": 20.7, "r²SCAN": 21.0}, "relaxation_volume_with_the_Fermi_level_at_the_conduction_band_Å3": {"HSE06": 19.4, "DD-r²SCAN": 19.6, "r²SCAN": 19.9}, "slopes_of_the_formation_energy": {"meV_per_%_of_biaxial_strain": {"(0 0 1), (0 1 0), (1 0 0)": {"HSE06": -283, "DD-r²SCAN": -288, "r²SCAN": -284}}, "meV_per_%_of_strain_under_uniaxial_stress": {"[1 1 0], [0 1 -1], [1 0 1]": {"HSE06": -123, "DD-r²SCAN": -125, "r²SCAN": -124}, "[1 -1 0], [1 0 -1], [0 1 1]": {"HSE06": -154, "DD-r²SCAN": -158, "r²SCAN": -155}}}}, {"charge": 0, "net_spin_μB": 1, "structure_in_HSE06": {"point_group_within_0.04_Å": "3m", "in_words": "One H lies between the sites, with 1 As at 1.57 Å. One As has 1 H at 1.57 Å, 3 As at 2.36 Å and 1 As at 2.57 Å, and lies 0.33 Å from a site of B, which in the perfect crystal has 4 neighbours at a mean 2.07 Å. The host's other largest moves are As by 0.39 Å, As by 0.39 Å and As by 0.38 Å. The largest moments, in μB, are 0.10 on As.", "nearest_atoms_Å": ["As 0.45 0.45 0.45", "H -0.45 -0.45 -0.45", "As -0.75 -0.75 2.09", "As 2.09 -0.75 -0.75", "As -0.75 2.09 -0.75", "As 1.94 1.94 1.94"]}, "Bader_charges_and_volumes_in_HSE06": "H -0.33 e and 4.2 Å³; As +0.30 e and 16.7 Å³", "elastic_dipole_eV": {"HSE06": [18.0, 18.0, 18.0, -1.4, -1.4, -1.4], "DD-r²SCAN": [18.4, 18.4, 18.4, -1.4, -1.4, -1.4], "r²SCAN": [18.0, 18.0, 18.0, -1.4, -1.4, -1.4]}, "relaxation_volume_Å3": {"HSE06": 19.8, "DD-r²SCAN": 20.3, "r²SCAN": 20.5}, "slopes_of_the_formation_energy": {"meV_per_%_of_biaxial_strain": {"(0 0 1), (0 1 0), (1 0 0)": {"HSE06": -275, "DD-r²SCAN": -282, "r²SCAN": -277}}, "meV_per_%_of_strain_under_uniaxial_stress": {"[1 1 0], [0 1 1], [1 0 1]": {"HSE06": -120, "DD-r²SCAN": -124, "r²SCAN": -122}, "[1 -1 0], [1 0 -1], [0 1 -1]": {"HSE06": -150, "DD-r²SCAN": -153, "r²SCAN": -151}}}}, {"charge": -1, "net_spin_μB": 0, "structure_in_HSE06": {"point_group_within_0.04_Å": "3m", "in_words": "One H lies between the sites, with 1 As at 1.57 Å. One As has 1 H at 1.57 Å, 3 As at 2.40 Å and 1 As at 2.61 Å, and lies 0.33 Å from a site of B, which in the perfect crystal has 4 neighbours at a mean 2.07 Å. The host's other largest moves are As by 0.42 Å, As by 0.42 Å and As by 0.42 Å.", "nearest_atoms_Å": ["As 0.46 0.46 0.46", "H -0.46 -0.46 -0.46", "As -0.77 -0.77 2.10", "As 2.11 -0.77 -0.77", "As -0.77 2.11 -0.77", "As 1.96 1.96 1.96"]}, "Bader_charges_and_volumes_in_HSE06": "H -0.33 e and 4.2 Å³; As +0.31 e and 16.9 Å³", "elastic_dipole_eV": {"HSE06": [18.3, 18.3, 18.3, -0.5, -0.5, -0.5], "DD-r²SCAN": [18.6, 18.6, 18.6, -0.5, -0.5, -0.5], "r²SCAN": [18.1, 18.1, 18.1, -0.5, -0.5, -0.5]}, "relaxation_volume_Å3": {"HSE06": 20.1, "DD-r²SCAN": 20.5, "r²SCAN": 20.6}, "relaxation_volume_with_the_Fermi_level_at_the_conduction_band_Å3": {"HSE06": 21.2, "DD-r²SCAN": 21.5, "r²SCAN": 21.7}, "slopes_of_the_formation_energy": {"meV_per_%_of_biaxial_strain": {"(0 0 1), (0 1 0), (1 0 0)": {"HSE06": -278, "DD-r²SCAN": -286, "r²SCAN": -278}}, "meV_per_%_of_strain_under_uniaxial_stress": {"[1 1 0], [0 1 1], [1 0 1]": {"HSE06": -131, "DD-r²SCAN": -135, "r²SCAN": -132}, "[1 -1 0], [1 0 -1], [0 1 -1]": {"HSE06": -142, "DD-r²SCAN": -146, "r²SCAN": -142}}}}], "levels": [{"transition": "(+1/0)", "above_the_valence_band_eV": {"HSE06": 1.56, "DD-r²SCAN": 1.5, "r²SCAN": 1.15}, "growth_of_its_distance_from_the_valence_band_meV_per_GPa": {"HSE06": -4, "DD-r²SCAN": -2, "r²SCAN": -3}, "growth_of_its_distance_from_the_conduction_band_meV_per_GPa": {"HSE06": -3, "DD-r²SCAN": -4, "r²SCAN": -4}}, {"transition": "(0/-1)", "above_the_valence_band_eV": {"HSE06": 1.67, "DD-r²SCAN": 1.66, "r²SCAN": 1.31}, "growth_of_its_distance_from_the_valence_band_meV_per_GPa": {"HSE06": 2, "DD-r²SCAN": 1, "r²SCAN": 1}, "growth_of_its_distance_from_the_conduction_band_meV_per_GPa": {"HSE06": -8, "DD-r²SCAN": -8, "r²SCAN": -8}}], "agreement_of_the_methods": "Each of the defect's volumes and slopes has 3 methods. Of the 16 that aren't close to zero, they agree on every sign, and their range is a median 3% of the largest size.", "series_in_HSE06": {"hydrostatic_pressure": {"volume_change_%": [-1.5, 0.0, 1.5], "pressure_GPa": [2.26, 0.0, -2.11], "band_gap_eV": [1.805, 1.819, 1.834], "charge_+1": {"change_in_formation_energy_meV": [282, 0, -274], "the_same_at_the_conduction_band_meV": [268, 0, -260], "mean_distance_from_H_to_its_1_nearest_As_Å": [1.524, 1.525, 1.524], "mean_distance_from_As_to_its_4_nearest_As_Å": [2.391, 2.403, 2.415]}, "charge_0": {"change_in_formation_energy_meV": [273, 0, -268], "mean_distance_from_H_to_its_1_nearest_As_Å": [1.575, 1.574, 1.573], "mean_distance_from_As_to_its_1_nearest_H_Å": [1.575, 1.574, 1.573]}, "charge_-1": {"change_in_formation_energy_meV": [276, 0, -271], "mean_distance_from_H_to_its_1_nearest_As_Å": [1.576, 1.575, 1.575], "mean_distance_from_As_to_its_1_nearest_H_Å": [1.576, 1.575, 1.575]}, "(+1/0)_above_the_valence_band_eV": [1.548, 1.556, 1.563], "(0/-1)_above_the_valence_band_eV": [1.669, 1.666, 1.663]}, "biaxial_strain_on_(0 0 1)_unless_another_is_named": {"strain_%": [-2.0, -1.0, 0.0, 1.0, 2.0], "stress_GPa": [-7.17, -3.45, 0.0, 3.2, 6.18], "volume_change_per_unit_strain": 1.52, "band_gap_eV": [1.548, 1.685, 1.819, 1.604, 1.396], "rise_of_the_valence_top_beyond_its_mean_slope_meV": [111, 53, 0, 99, 195], "what_spin–orbit_coupling_would_add_to_that_rise_meV": [-2, -1, 0, -34, -48], "charge_+1": {"change_in_formation_energy_meV": [682, 337, 0, -182, -365], "the_same_at_the_conduction_band_meV": [410, 202, 0, -397, -789], "mean_distance_from_H_to_its_1_nearest_As_Å": [1.524, 1.524, 1.525, 1.525, 1.525], "mean_distance_from_As_to_its_4_nearest_As_Å": [2.379, 2.391, 2.403, 2.415, 2.427]}, "charge_0": {"change_in_formation_energy_meV": [527, 269, 0, -280, -572], "mean_distance_from_H_to_its_1_nearest_As_Å": [1.577, 1.575, 1.574, 1.574, 1.574], "mean_distance_from_As_to_its_1_nearest_H_Å": [1.577, 1.575, 1.574, 1.574, 1.574]}, "charge_-1": {"change_in_formation_energy_meV": [395, 212, 0, -390, -803], "mean_distance_from_H_to_its_1_nearest_As_Å": [1.577, 1.576, 1.575, 1.574, 1.573], "mean_distance_from_As_to_its_1_nearest_H_Å": [1.577, 1.576, 1.575, 1.574, 1.573]}, "(+1/0)_above_the_valence_band_eV": [1.402, 1.489, 1.556, 1.458, 1.35], "(0/-1)_above_the_valence_band_eV": [1.534, 1.609, 1.666, 1.556, 1.435], "notes": ["At +2%, (0/-1) lies in the conduction band, so the charge -1 isn't stable in the gap there, though the supercell holds it."]}, "uniaxial_stress_along_[1 1 0]_unless_another_is_named": {"strain_%": [-1.0, 0.0, 1.0], "stress_GPa": [-3.36, 0.0, 3.17], "volume_change_per_unit_strain": 0.75, "band_gap_eV": [1.709, 1.819, 1.705], "rise_of_the_valence_top_beyond_its_mean_slope_meV": [70, 0, 48], "what_spin–orbit_coupling_would_add_to_that_rise_meV": [-27, 0, -14], "charge_+1": {"direction": ["[1 1 0]", null, "[1 -1 0]"], "change_in_formation_energy_meV": [193, 0, -108], "the_same_at_the_conduction_band_meV": [83, 0, -222], "mean_distance_from_H_to_its_1_nearest_As_Å": [1.523, 1.525, 1.523], "mean_distance_from_As_to_its_4_nearest_As_Å": [2.398, 2.403, 2.411]}, "charge_0": {"direction": ["[1 1 0]", null, "[1 -1 0]"], "change_in_formation_energy_meV": [113, 0, -157], "mean_distance_from_H_to_its_1_nearest_As_Å": [1.575, 1.574, 1.574], "mean_distance_from_As_to_its_1_nearest_H_Å": [1.575, 1.574, 1.574]}, "charge_-1": {"direction": ["[1 1 0]", null, "[1 -1 0]"], "change_in_formation_energy_meV": [45, 0, -206], "mean_distance_from_H_to_its_1_nearest_As_Å": [1.578, 1.575, 1.577], "mean_distance_from_As_to_its_1_nearest_H_Å": [1.578, 1.575, 1.577]}, "(+1/0)_above_the_valence_band_eV": [1.477, 1.556, 1.507], "(0/-1)_above_the_valence_band_eV": [1.598, 1.666, 1.618]}}, "run_times": ["HSE06 relaxation and search for lower states of the perfect supercell, in the DFT code (256 atoms): 62 s on one H200.", "HSE06 relaxation and search for lower states, in the DFT code, 3 runs (257 atoms): 68 to 117 s each on one H100.", "HSE06 relaxations and searches for lower states under strain of the perfect supercell, in the DFT code, 4 runs (256 atoms): 101 to 193 s each on one H200.", "HSE06 relaxations and searches for lower states under strain, in the DFT code, 3 runs (257 atoms): 496 to 558 s each on one H100.", "DD-r²SCAN relaxation and search for lower states of the perfect supercell, in the DFT code (256 atoms): 87 s on one H200.", "DD-r²SCAN relaxation and search for lower states, in the DFT code, 3 runs (257 atoms): 95 to 123 s each on one H100.", "r²SCAN relaxation and search for lower states of the perfect supercell, in the DFT code (256 atoms): 246 s on 32 vCPUs (AMD EPYC).", "r²SCAN relaxation and search for lower states, in the DFT code, 3 runs (257 atoms): 156 to 889 s each on 32 vCPUs (AMD EPYC, Intel Xeon)."]}